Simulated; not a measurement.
{"property": "ideal shear strength", "host": "AuSn", "host_structure": "NiAs-type", "load": "shear on (0 0 0 1) along [2 -1 -1 0]", "series": ["Ideal strengths of NiAs-type AuSn", "The ideal strength of NiAs-type crystals in shear on (0 0 0 1) along [2 -1 -1 0]"], "definition": "The crystal's (0 0 0 1) planes, whose normal is z, are sheared evenly towards [2 -1 -1 0], which is x, with its atoms and the other five stresses relaxed. The ideal strength is the first peak of the true stress against the engineering strain, along a path that keeps the cell's periodicity and the symmetry that the load leaves. It is an upper bound for a crystal with no defects, and real ones usually fail far below it.", "method": "r²SCAN, PBEsol and RPBE each relaxed the crystal and followed its own path, in VASP 6.6.1 (a patched build), in a cell of 4 atoms with 2,304 k-points and Methfessel–Paxton smearing of 0.2 eV. All values are from plane waves to 600 eV and the PAW datasets Au_sv_GW and Sn_d_GW. Stresses were corrected for the basis's Pulay stress. An optimiser of ours relaxed whatever the load's symmetry leaves free, until what was left should change the stress by about 1% or 0.02 GPa, though a point, even the peak, can be some 6% high where the crystal is about to give way. The highest point was then nudged, within that symmetry, and relaxed again more tightly. A fall of under 2% or 0.12 GPa isn't counted as a peak. The peak is the highest calculated point, so its strain can be off by half a step, and its stress can be about 2% low. The runs had no spin. r²SCAN's path was tested near its highest stress, and further back if it was unstable there. The test took the phonons by finite displacements (Phonopy), at the 3 wavevectors of a supercell of 12 atoms with 256 k-points, and long waves in every direction from the elastic constants under that stress. It misses instabilities at other wavevectors, and any that has healed by that strain. Wavevectors are in the conventional cell's reciprocal vectors. A long wave's stiffness isn't given where a phonon at Γ is imaginary. There is no spin–orbit coupling, zero-point motion or temperature.", "known_errors": "On the cases calculated so far, the main method missed its check against published measurements, most of them taken from abstracts or at second hand: a crystal's lowest limit in shear differed from the stress at an indenter's first pop-in by 38% (1.9 GPa) at the median of 22 crystals, and was the higher in 12, and the order was right in 83% of the pairs whose measurements differ by over 30%. In a sample of cases, a finer k-mesh with less smearing moved most peaks by under 1%, but several metals' by up to 7%. Where a curve pauses, the mesh can also decide whether that pause counts as the first peak, and so change the value severalfold. Single points in a second code, our DFT code, on the same structures gave most peak stresses within 2%, and all over 1 GPa within 6%. A metal's first slope is less certain than its peak. ", "peak_stress_GPa": {"r2SCAN": 3.9, "PBEsol": 4.87, "RPBE": 2.98}, "agreement": "The methods span 1.89 GPa, or 48% of their mean size.", "strain_at_the_peak_percent": {"r2SCAN": 22.4, "PBEsol": 22.8, "RPBE": 21.0}, "how_the_path_ends": {"r2SCAN, PBEsol and RPBE": "The stress passes through a smooth peak."}, "earlier_instability": "In r²SCAN the path becomes unstable at very roughly 15.0% strain and 3.34 GPa, which is 86% of its highest stress, by a long elastic wave that runs along about (-0.1, 0, 1) in x, y and z and moves the atoms along (0, -1, 0), or else by a phonon at Γ, which is imaginary in the same test. The tests place it only between 3.22 and 3.61 GPa. Beyond that the crystal would leave this path. It may fail there, or turn into a less symmetric form that carries more, which wasn't followed.", "peak_stress_over_modulus_under_this_load_r2SCAN": 0.141, "unstrained_crystal": {"space_group": "P6_3/mmc (194)", "conventional_cell_to_which_the_indices_refer": {"r2SCAN": {"a_ang": 4.357, "c_ang": 5.607, "gamma": 120.0}, "PBEsol": {"a_ang": 4.333, "c_ang": 5.552, "gamma": 120.0}, "RPBE": {"a_ang": 4.461, "c_ang": 5.725, "gamma": 120.0}}, "modulus_under_this_load_from_the_elastic_constants_r2SCAN_GPa": 27.6, "the_same_from_a_parabola_through_the_path's_first_three_points_r2SCAN_GPa": 27.9, "structure_r2SCAN": {"cell_ang": [[4.357, 0.0, 0.0], [-2.179, 3.773, 0.0], [0.0, 0.0, 5.607]], "atoms_ang": ["Au 0.000 0.000 0.000", "Au 0.000 0.000 2.803", "Sn 0.000 2.516 1.402", "Sn 2.179 1.258 4.205"]}}, "path_r2SCAN": {"columns": ["strain_percent", "stress_GPa", "energy_meV_per_atom", "volume_change_percent", "strain_along_z_percent", "the_Au–Sn_bond_that_stretches_most_ang"], "rows": ["0.0 | 0.0 | 0.0 | 0.0 | 0.0 | 2.88", "1.4 | 0.39 | 0.4 | 0.0 | 0.0 | 2.895", "3.5 | 0.94 | 2.4 | 0.1 | 0.0 | 2.919", "7.0 | 1.77 | 9.2 | 0.3 | 0.1 | 2.963", "10.5 | 2.57 | 20.1 | 0.7 | 0.4 | 3.01", "14.0 | 3.22 | 34.8 | 1.3 | 0.9 | 3.061", "17.5 | 3.61 | 52.0 | 2.1 | 1.6 | 3.115", "21.0 | 3.87 | 70.9 | 3.0 | 2.8 | 3.17", "22.4 | 3.9 | 78.7 | 3.5 | 3.4 | 3.192", "24.5 | 3.84 | 90.8 | 4.1 | 4.7 | 3.225", "28.0 | 3.19 | 112.6 | 5.5 | 10.8 | 3.266"]}, "tests_of_stability_r2SCAN": {"columns": ["strain_percent", "lowest_phonon", "stiffness_of_the_softest_long_wave_GPa"], "rows": ["14.0 | 0.82 THz at Γ | 7.1", "17.5 | 0.34i THz at Γ | –", "21.0 | 0.92i THz at Γ | –"]}, "path_PBEsol_strain_percent_and_stress_GPa": "0.0 0.0; 1.4 0.43; 3.5 1.04; 7.0 1.96; 10.5 2.91; 14.0 3.72; 17.5 4.3; 21.0 4.75; 22.8 4.87; 24.5 4.84; 28.0 2.07", "path_RPBE_strain_percent_and_stress_GPa": "0.0 0.0; 1.4 0.32; 3.5 0.77; 7.0 1.44; 10.5 2.02; 14.0 2.47; 17.5 2.77; 21.0 2.98; 22.8 2.96; 24.5 2.8", "at_the_highest_stress_r2SCAN": {"space_group": "C2/c (15)", "stresses_xx_yy_zz_yz_xz_xy_GPa_tension_positive": [0.02, 0.0, 0.0, 0.0, 3.9, 0.0], "bonds_in_the_cell_with_their_lengths_unstrained_and_here_ang": ["4 Au–Sn: 2.88 to 3.19", "2 Au–Au: 2.80 to 2.97", "4 Au–Sn: 2.88 to 2.83", "4 Au–Sn: 2.88 to 2.73"], "structure": {"cell_ang": [[4.398, 0.0, 0.0], [-2.199, 3.741, 0.0], [1.256, 0.0, 5.797]], "atoms_ang": ["Au 0.000 0.000 0.000", "Au 0.628 0.000 2.898", "Sn 0.314 2.409 1.449", "Sn 3.141 1.332 4.347"]}}, "run_times": ["r²SCAN relaxation of the crystal, in VASP (4 atoms): 704 s on 16 vCPUs (AMD EPYC).", "r²SCAN relaxations along the path, in VASP, 8 runs (4 atoms): 1,377 to 2,145 s each on 16 vCPUs (AMD EPYC).", "r²SCAN phonons and stiffness of the unstrained crystal, in VASP (32 atoms): 10,975 s on 32 vCPUs (Intel Xeon).", "r²SCAN phonons and stiffness of the strained crystal, in VASP, 3 runs (12 atoms): 7,752 to 10,462 s each on 32 vCPUs (AMD EPYC, Intel Xeon).", "PBEsol relaxation of the crystal, in VASP (4 atoms): 75 s on 16 vCPUs (AMD EPYC).", "PBEsol relaxations along the path, in VASP, 4 runs (4 atoms): 986 to 4,028 s each on 16 vCPUs (AMD EPYC).", "RPBE relaxation of the crystal, in VASP (4 atoms): 90 s on 16 vCPUs (AMD EPYC).", "RPBE relaxations along the path, in VASP, 4 runs (4 atoms): 1,017 to 1,746 s each on 16 vCPUs (AMD EPYC)."]}